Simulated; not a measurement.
{"formula": "Zr2Ta3Ir", "space_group": "P6_3/mmc", "property": "orbital make-up of the electronic states", "method": {"name": "r²SCAN, with Löwdin's projections of the states", "program": "our DFT code", "known_error": "In our tests on 61 crystals, our DFT code and VASP agreed within 0.05 eV on a centre and 1 point on a share nine times in ten, but another choice of orbitals often changes a share by 10 to 60% of itself, and typically moves a centre by 0.1 eV, or by 0.3 for an early metal's d and 0.7 for a metal's p."}, "notes": ["Our DFT code projects the states on free atoms' orbitals, made orthogonal by Löwdin's method, and our own script averages over energy, so counts and shares are approximate.", "A shell's centre is the mean energy of the middle 80% of its filled states, over all its element's atoms, and its marks are the means around their 10% and 90% points. Its count includes its share of the bonds, so a formally empty shell has one too.", "Energies are from the Fermi level, and states are counted down to −12 eV, or −17 for Zr 4d and Ta 5d. A shell may have gaps between its marks, so its centre is a mean and needn't be a level. Weight in a distant band can pull a mark far out, and the centre too.", "Densities of states are of both spins, and are converged to about 5%, except beside narrow peaks and in dips. Those at the Fermi level are averaged over about 0.1 eV, so beside a steep edge they take in its tail.", "The rest of the states lies in shells that aren't named, such as most elements' outer s, or in no orbital, as between the atoms. Most metals' empty p shells aren't projected on, so their neighbours' counts and shares take in part of that weight.", "These states are calculated without spin–orbit coupling, which would split Ir 5d and Ta 5d."], "values": {"filled_shells": {"Zr 4d": {"electrons_per_atom": 3.0, "centre_eV": -1.63, "lower_mark_eV": -4.2, "upper_mark_eV": -0.5}, "Ta 5d": {"electrons_per_atom": 4.0, "centre_eV": -2.06, "lower_mark_eV": -4.5, "upper_mark_eV": -0.5}, "Ir 5d": {"electrons_per_atom": 7.8, "centre_eV": -3.69, "lower_mark_eV": -4.8, "upper_mark_eV": -1.9}}, "states_at_the_fermi_level_per_eV_per_atom": 0.58, "mean_states_per_eV_per_atom_in_ranges_from_the_fermi_level": {"−1.5 to 0 eV": 1.12, "−0.3 to 0 eV": 0.5, "0 to 0.3 eV": 0.71, "0 to 1.5 eV": 0.84}, "shares_at_the_fermi_level_percent": {"Ta 5d": 47, "Zr 4d": 29, "Ir 5d": 13, "the rest": 11}, "states_at_the_fermi_level_per_eV_per_atom_of_its_element": {"Zr 4d": 0.5, "Ta 5d": 0.54, "Ir 5d": 0.46}}, "structure": {"cell": {"a": 5.564, "c": 8.651}, "sites": [["Zr", "4f", "1/3", "2/3", 0.0587], ["Ta", "6h", 0.8315, 0.663, 0.25], ["Ir", "2a", 0, 0, 0]], "relaxed_in": "r²SCAN", "starting_structure": "a guess, made by putting other elements into another crystal's structure, and relaxing or resizing it with learned potentials"}, "ground_state": {"method": "r²SCAN", "program": "our DFT code", "energy_above_hull_meV_per_atom": 0, "magnetic_order": "none"}, "notes_on_the_results": {"notes": ["Within 1.5 eV of the Fermi level the density of states, per eV and atom and averaged over about 0.1 eV, is highest (1.76) at −1.05 eV. It stays above half of that from −2.23 to −0.43 eV, which reaches beyond those 1.5 eV. Within 1.5 eV of the Fermi level it is lowest (0.47) at −0.15 eV."]}, "run_times": {"this_property": ["Our DFT code, r²SCAN single point with density of states (12 atoms, 256 k-points, 1,568-point k-mesh for the density of states): 20 s on 16 vCPUs (AMD EPYC)."]}}